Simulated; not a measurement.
{"material": "Pmmn Cu₃Al(001) on I4₁/a CaMoO₄(101)", "family": "metals on semiconductors and insulators", "design": {"substrate": "CaMoO4", "film": "Cu3Al", "fit": 1}, "method": "One abrupt interface between two stoichiometric slabs in vacuum, at 0 K, with the film strained to the substrate. Indices are on the axes of each space group's standard setting. Each crystal was relaxed beforehand in r²SCAN+rVV10 in VASP. The learned potential PET-MAD ranked its faces and endings, and with D3 chose the arrangement, and but for magnetic metals and some other magnets set the film's thinning and inner displacements and each slab's far face, which DFT holds as they are. r²SCAN+rVV10 in our DFT code (PAW, 480 eV, dipole correction) relaxed up to 6 Å on each side of the interface, and the same atoms of each slab alone, for up to three pairs of endings. The values are those of the pair with the highest work of separation less the cost of its two cuts, which is the potential's less what the bare slabs gain in DFT. Band edges are those of the unstrained bulk crystals in HSE06, plus any spin–orbit shift from r²SCAN in VASP, lined up by the atoms' potentials in each slab's middle, and followed to the interface along any field there.", "check_against_measurements": {"summary": "The barriers were compared with published measurements on 249 pairs, whatever face was measured and with a pair's two barriers related by its measured gap, and were 0.45 eV off for electrons and 0.53 for holes (root mean square), with the largest misses on wide gaps. Their differences between two substrates under one metal beat predicting none, though for electrons only narrowly without the gaps of over 5 eV, but those between two metals on one substrate didn't: they were 0.44 eV off against 0.38, though 70% of those measured at 0.2 eV or more had the right sign. The works were compared with those of 62 pairs, mostly from liquid drops on ceramics or glass and then raised by 28% (the median by which the solid metals' calculated surface energies exceed their liquids' measured surface tensions), and were 0.76 J/m² too high on average, most of all on nitrides, SiC and diamond, and their differences were worse than predicting none (1.04 against 0.54 J/m²). The dipole is unchecked. Where two metals' barriers were calculated to differ by 0.65 eV or more, the measured difference was typically a third of that, so a ranking of metals is the calculation's, and may not hold in real contacts. The 25 electron barriers that were calculated at 0.6 eV or less, with 1.5 eV or more for holes, were 0.5 eV too low on average. About a fifth of the library was added after this comparison: most of its magnets, ordered alloys and semimetals, every crystal of over 24 atoms, and those with Pr, Nd or a noble gas. Eleven electron barriers with those metals, seven of them Cr's, were then 0.77 eV off, or 0.43 without Cr on BN, which was 2.2 eV too low. Three more were stopped unfinished.", "properties": {"electron barrier": {"bar": "missed, with an error in a change of substrate of 0.63 eV, against a bar of 0.40 and 1.31 for predicting no change", "least_change_taken_as_resolved": "0.65 eV"}, "hole barrier": {"bar": "missed, with an error in a change of substrate of 0.80 eV, against a bar of 0.40 and 1.71 for predicting no change", "least_change_taken_as_resolved": "0.8 eV"}}, "failed": {"a barrier's change between two metals on one substrate": "an error of 0.44 eV, against a bar of 0.40 and 0.38 for predicting no change", "work of separation": "an error in a change of 1.04 J/m², against a bar of 0.45 and 0.54 for predicting no change"}}, "known_limit": "Against measurements of liquid metals on crystals with a gap, this method's works of separation did worse than predicting no change. They are those of ideal, clean faces, and can be many times the measured ones, above all on diamond, SiC and nitrides. Our DFT code often warns that a k-mesh, which is shifted off Γ, lacks the crystal's symmetry. For 107 bulk crystals with that warning, the HSE06 gaps were within 0.1 eV of VASP's. Its effect on the slabs is untested.", "warnings": ["Nothing tests how far the two crystals would react in time, or whether this interface could be grown. Other faces, endings or oxygen contents can give very different values."], "substrate": {"formula": "CaMoO4", "space_group": "I4_1/a", "lattice_lengths_A": [5.209, 5.209, 11.305], "face": "(101)", "cells_in_the_ending": 1, "outer_planes_before_relaxing": "CaO, O at 0.4 Å, O at 0.8 Å, Mo at 1.2 Å", "on_the_relaxed_bare_face": "each element's outermost atom lies at a depth of 0.0 Å for O, 0.4 Å for Ca and 1.2 Å for Mo", "hse06_gap_eV": 4.82, "r2scan_rvv10_gap_without_spin_orbit_coupling_eV": 3.75, "spin_orbit_coupling_included": true, "bare_ionisation_energy_eV": 6.98, "bare_electron_affinity_eV": 2.16}, "film": {"formula": "Cu3Al", "space_group": "Pmmn", "lattice_lengths_A": [4.175, 5.096, 4.498], "face": "(001)", "cells_in_the_ending": 1, "outer_planes_before_relaxing": "CuAl, Cu₂ at 0.8 Å, Cu₂ at 2.2 Å", "on_the_relaxed_bare_face": "each element's outermost atom lies at a depth of 0.0 Å for Al and 0.1 Å for Cu", "note": "The lattice lengths are the unstrained crystal's, and the bare levels the strained film's.", "bare_work_function_eV": 4.57}, "fit": "3 cells of Cu₃Al(001) on 2 of CaMoO₄(101), with [010] along [010], in 64.8 Å² and 168 atoms; the film is strained by +2.2% and −0.6% in the plane and −0.7% along its normal", "values": {"electron_barrier_eV": 0.64, "hole_barrier_eV": 4.18, "work_of_separation_J_per_m2": 0.82, "shortest_distance_across_A": 1.87, "interface_dipole_eV": 1.76}, "standard_errors": {}, "definitions": {"electron_barrier_eV": "The substrate's conduction edge less the Fermi level.", "hole_barrier_eV": "The Fermi level less the substrate's valence edge.", "work_of_separation_J_per_m2": "The energy to part the interface into two relaxed slabs, with the film still strained.", "shortest_distance_across_A": "The shortest distance between an atom of the substrate and one of the film.", "interface_dipole_eV": "How far joining raises the film's levels against the substrate's, from where a common vacuum level puts them."}, "search": ["the learned potential PET-MAD, with D3's dispersion, relaxed 32 placings of 2 pairs of endings, and has a work of separation of 1.03 J/m² for this one", "CaMoO₄ ends, before relaxing and in one cell of its face, in CaO, O at 0.4 Å, O at 0.8 Å, Mo at 1.2 Å", "Cu₃Al ends, before relaxing and in one cell of its face, in CuAl, Cu₂ at 0.8 Å, Cu₂ at 2.2 Å"], "other_endings": ["in the same DFT with Cu₃Al ending in Cu₂, CuAl at 0.8 Å, CuAl at 2.3 Å, which ranks 0.14 J/m² behind: electron barrier 1.05 eV, hole barrier 3.77 eV, dipole +1.67 eV and work of separation 0.66 J/m², with a bare work function of 4.89 eV for Cu₃Al and Al–O nearest across (its joined cell's furthest atom, of Al, moved 0.85 Å)"], "bonding": "shortest distance across 1.87 Å (Al–O, the film's atom first); contacts within 1.17 times their covalent radii and 0.7 Å of both atoms' shortest: Al–O 3.1 per nm² at 1.87–1.91 Å, Cu–Ca 6.2 per nm² at 2.93–3.60 Å, Al–Ca 1.5 per nm² at 3.18 Å", "structure": {"cell_A": [[5.209, 0.0, 0.0], [0.0, 12.447, 0.0], [0.0, 0.0, 44.8]], "symbols": "Ca O O O Mo O O Mo O O O Ca Ca O O O Mo O O Mo O O O Ca Ca O O O Mo O O Mo O O O Ca Ca O O O Mo O O Mo O O O Ca Ca O O O Mo O O Mo O O O Ca Ca O O O Mo O O Mo O O O Ca Ca O O O Mo O O Mo O O O Ca Ca O O O Mo O O Mo O O O Ca Al Cu Cu Cu Cu Cu Cu Al Al Cu Cu Cu Cu Cu Cu Al Al Cu Cu Cu Cu Cu Cu Al Al Cu Cu Cu Cu Cu Cu Al Al Cu Cu Cu Cu Cu Cu Al Al Cu Cu Cu Cu Cu Cu Al Al Cu Cu Cu Cu Cu Cu Al Al Cu Cu Cu Cu Cu Cu Al Al Cu Cu Cu Cu Cu Cu Al", "substrate_atoms": 96, "positions_from_the_learned_potential_A": [[2.66, 1.23, 7.01], [1.53, 5.68, 6.58], [3.22, 3.43, 6.99], [0.7, 2.51, 7.5], [2.57, 4.87, 7.75], [3.96, 5.95, 8.09], [3.96, 1.04, 8.84], [0.01, 2.28, 9.09], [1.73, 4.48, 9.29], [4.39, 3.67, 9.82], [1.32, 1.72, 10.16], [5.2, 5.88, 10.25], [2.6, 3.36, 11.41], [3.95, 1.32, 11.49], [3.4, 5.59, 11.87], [0.8, 4.78, 12.24], [0.0, 0.77, 12.61], [1.26, 1.99, 12.93], [3.95, 3.22, 13.47], [0.0, 4.43, 13.79], [4.41, 0.42, 14.16], [4.41, 5.84, 14.53], [1.26, 3.89, 14.92], [2.6, 1.86, 14.98], [2.6, 5.52, 16.16], [3.95, 3.5, 16.21], [0.8, 1.55, 16.6], [3.4, 0.74, 16.97], [0.0, 2.95, 17.34], [1.26, 4.17, 17.66], [3.95, 5.4, 18.2], [2.6, 0.39, 18.52], [4.41, 2.6, 18.89], [1.81, 1.79, 19.27], [1.23, 6.06, 19.7], [2.6, 4.03, 19.66], [0.0, 1.49, 20.84], [3.91, 5.66, 20.97], [0.85, 3.74, 21.42], [3.4, 2.91, 21.79], [5.2, 5.14, 22.07], [3.88, 0.11, 22.3], [1.31, 1.47, 23.08], [2.64, 2.6, 23.36], [4.41, 4.73, 23.58], [1.91, 3.93, 24.47], [3.79, 1.83, 24.41], [5.19, 12.35, 24.14], [0.05, 7.45, 7.01], [4.13, 11.9, 6.58], [0.62, 9.66, 6.99], [3.31, 8.74, 7.5], [5.17, 11.09, 7.75], [1.35, 12.17, 8.09], [1.36, 7.26, 8.84], [2.62, 8.5, 9.09], [4.34, 10.71, 9.29], [1.78, 9.89, 9.82], [3.92, 7.94, 10.16], [2.6, 12.1, 10.25], [5.2, 9.58, 11.41], [1.35, 7.55, 11.49], [0.8, 11.81, 11.87], [3.4, 11.0, 12.24], [2.6, 7.0, 12.61], [3.87, 8.21, 12.93], [1.34, 9.44, 13.47], [2.6, 10.65, 13.79], [1.81, 6.65, 14.16], [1.81, 12.06, 14.53], [3.87, 10.11, 14.92], [0.0, 8.09, 14.98], [0.0, 11.74, 16.16], [1.34, 9.72, 16.21], [3.4, 7.77, 16.6], [0.8, 6.96, 16.97], [2.6, 9.18, 17.34], [3.87, 10.39, 17.66], [1.34, 11.62, 18.2], [0.0, 6.61, 18.52], [1.81, 8.83, 18.89], [4.41, 8.02, 19.27], [3.86, 12.29, 19.66], [5.21, 10.26, 19.66], [2.62, 7.69, 20.82], [1.29, 11.9, 20.96], [3.43, 9.91, 21.29], [0.87, 9.07, 21.76], [2.62, 11.33, 22.0], [1.25, 6.37, 22.47], [3.99, 7.58, 23.04], [0.11, 8.71, 23.31], [1.9, 11.04, 23.57], [4.57, 10.12, 23.97], [1.29, 8.11, 24.62], [2.7, 6.15, 24.26], [4.23, 1.89, 38.22], [1.62, 1.89, 38.17], [0.32, 12.26, 37.61], [2.92, 12.26, 37.61], [0.32, 1.89, 36.05], [2.92, 1.89, 36.05], [4.23, 12.26, 35.4], [1.62, 12.26, 35.38], [4.23, 1.89, 33.87], [1.62, 1.89, 33.88], [0.32, 12.26, 33.18], [2.93, 12.27, 33.18], [0.32, 1.89, 31.71], [2.92, 1.89, 31.71], [4.23, 12.27, 31.05], [1.62, 12.27, 31.07], [4.24, 1.91, 29.48], [1.63, 1.9, 29.51], [0.34, 12.27, 28.96], [2.92, 12.26, 28.95], [0.38, 1.91, 27.26], [2.93, 1.91, 27.28], [4.25, 12.26, 26.93], [1.67, 12.25, 26.84], [4.23, 6.04, 38.22], [1.62, 6.04, 38.17], [0.32, 3.96, 37.61], [2.92, 3.97, 37.61], [0.32, 6.04, 36.05], [2.92, 6.04, 36.05], [4.23, 3.97, 35.4], [1.62, 3.97, 35.38], [4.23, 6.04, 33.87], [1.62, 6.04, 33.88], [0.32, 3.97, 33.18], [2.93, 3.97, 33.18], [0.32, 6.04, 31.71], [2.92, 6.04, 31.71], [4.22, 3.97, 30.97], [1.62, 3.97, 30.98], [4.22, 6.04, 29.46], [1.6, 6.04, 29.49], [0.35, 3.97, 28.75], [2.9, 3.97, 28.73], [0.32, 6.03, 27.21], [2.84, 6.04, 27.25], [4.24, 3.99, 26.68], [1.6, 3.94, 26.31], [4.23, 10.19, 38.22], [1.62, 10.19, 38.17], [0.32, 8.11, 37.61], [2.92, 8.11, 37.61], [0.32, 10.19, 36.05], [2.92, 10.19, 36.05], [4.23, 8.12, 35.4], [1.62, 8.12, 35.38], [4.23, 10.19, 33.87], [1.62, 10.19, 33.88], [0.32, 8.12, 33.18], [2.93, 8.12, 33.18], [0.32, 10.19, 31.71], [2.92, 10.19, 31.71], [4.23, 8.11, 30.99], [1.61, 8.11, 31.0], [4.23, 10.17, 29.51], [1.62, 10.18, 29.51], [0.33, 8.1, 28.75], [2.88, 8.1, 28.82], [0.32, 10.19, 27.3], [2.92, 10.17, 27.31], [4.14, 8.09, 26.74], [1.56, 8.18, 26.43]], "relaxed_positions_A": [[2.66, 1.23, 7.01], [1.53, 5.68, 6.58], [3.22, 3.43, 6.99], [0.7, 2.51, 7.5], [2.57, 4.87, 7.75], [3.96, 5.95, 8.09], [3.96, 1.04, 8.84], [0.01, 2.28, 9.09], [1.73, 4.48, 9.29], [4.39, 3.67, 9.82], [1.32, 1.72, 10.16], [5.2, 5.88, 10.25], [2.6, 3.36, 11.41], [3.95, 1.32, 11.49], [3.4, 5.59, 11.87], [0.8, 4.78, 12.24], [0.0, 0.77, 12.61], [1.26, 1.99, 12.93], [3.95, 3.22, 13.47], [0.0, 4.43, 13.79], [4.41, 0.42, 14.16], [4.41, 5.84, 14.53], [1.26, 3.89, 14.92], [2.6, 1.86, 14.98], [2.6, 5.52, 16.16], [3.95, 3.5, 16.21], [0.8, 1.55, 16.6], [3.4, 0.74, 16.97], [0.0, 2.95, 17.34], [1.26, 4.17, 17.66], [3.95, 5.4, 18.2], [2.6, 0.39, 18.52], [4.41, 2.6, 18.89], [1.81, 1.79, 19.27], [1.25, 6.06, 19.67], [2.61, 4.03, 19.72], [0.01, 1.5, 20.89], [3.93, 5.68, 20.93], [0.85, 3.74, 21.39], [3.41, 2.93, 21.77], [5.21, 5.15, 22.06], [3.89, 0.1, 22.28], [1.29, 1.45, 23.02], [2.62, 2.59, 23.34], [4.44, 4.76, 23.57], [1.92, 3.92, 24.43], [3.74, 1.8, 24.38], [5.18, 12.37, 24.17], [0.05, 7.45, 7.01], [4.13, 11.9, 6.58], [0.62, 9.66, 6.99], [3.31, 8.74, 7.5], [5.17, 11.09, 7.75], [1.35, 12.17, 8.09], [1.36, 7.26, 8.84], [2.62, 8.5, 9.09], [4.34, 10.71, 9.29], [1.78, 9.89, 9.82], [3.92, 7.94, 10.16], [2.6, 12.1, 10.25], [5.2, 9.58, 11.41], [1.35, 7.55, 11.49], [0.8, 11.81, 11.87], [3.4, 11.0, 12.24], [2.6, 7.0, 12.61], [3.87, 8.21, 12.93], [1.34, 9.44, 13.47], [2.6, 10.65, 13.79], [1.81, 6.65, 14.16], [1.81, 12.06, 14.53], [3.87, 10.11, 14.92], [0.0, 8.09, 14.98], [0.0, 11.74, 16.16], [1.34, 9.72, 16.21], [3.4, 7.77, 16.6], [0.8, 6.96, 16.97], [2.6, 9.18, 17.34], [3.87, 10.39, 17.66], [1.34, 11.62, 18.2], [0.0, 6.61, 18.52], [1.81, 8.83, 18.89], [4.41, 8.02, 19.27], [3.87, 12.29, 19.63], [5.22, 10.26, 19.71], [2.64, 7.7, 20.87], [1.32, 11.91, 20.92], [3.43, 9.91, 21.26], [0.88, 9.08, 21.73], [2.63, 11.33, 21.99], [1.28, 6.36, 22.43], [3.99, 7.58, 23.02], [0.11, 8.73, 23.3], [1.88, 11.03, 23.54], [4.56, 10.15, 23.94], [1.26, 8.12, 24.59], [2.7, 6.16, 24.27], [4.22, 1.89, 38.27], [1.61, 1.89, 38.22], [0.32, 12.27, 37.67], [2.91, 12.27, 37.66], [0.31, 1.89, 36.1], [2.92, 1.89, 36.1], [4.22, 12.27, 35.46], [1.61, 12.27, 35.44], [4.22, 1.9, 33.93], [1.61, 1.9, 33.93], [0.31, 12.27, 33.24], [2.92, 12.27, 33.24], [0.31, 1.9, 31.77], [2.91, 1.89, 31.77], [4.22, 12.27, 31.08], [1.62, 12.27, 31.1], [4.23, 1.92, 29.52], [1.62, 1.9, 29.54], [0.33, 12.27, 28.98], [2.92, 12.27, 28.97], [0.37, 1.92, 27.29], [2.92, 1.92, 27.32], [4.23, 12.26, 26.94], [1.64, 12.26, 26.87], [4.22, 6.04, 38.27], [1.61, 6.04, 38.22], [0.32, 3.97, 37.67], [2.91, 3.97, 37.66], [0.31, 6.04, 36.1], [2.92, 6.04, 36.1], [4.22, 3.97, 35.46], [1.61, 3.97, 35.44], [4.22, 6.05, 33.93], [1.61, 6.04, 33.93], [0.31, 3.97, 33.24], [2.92, 3.97, 33.24], [0.31, 6.05, 31.77], [2.91, 6.04, 31.77], [4.22, 3.98, 31.01], [1.62, 3.97, 31.01], [4.2, 6.04, 29.48], [1.6, 6.04, 29.53], [0.35, 3.98, 28.78], [2.88, 3.98, 28.76], [0.32, 6.03, 27.24], [2.8, 6.04, 27.26], [4.23, 4.0, 26.72], [1.61, 3.93, 26.32], [4.22, 10.19, 38.27], [1.61, 10.19, 38.22], [0.32, 8.12, 37.67], [2.91, 8.12, 37.66], [0.31, 10.19, 36.1], [2.92, 10.19, 36.1], [4.22, 8.12, 35.46], [1.61, 8.12, 35.44], [4.22, 10.19, 33.93], [1.61, 10.19, 33.93], [0.31, 8.12, 33.24], [2.92, 8.12, 33.24], [0.31, 10.19, 31.77], [2.91, 10.19, 31.77], [4.22, 8.11, 31.02], [1.6, 8.11, 31.03], [4.22, 10.17, 29.54], [1.61, 10.19, 29.55], [0.33, 8.1, 28.78], [2.86, 8.11, 28.84], [0.3, 10.18, 27.34], [2.89, 10.17, 27.33], [4.13, 8.08, 26.78], [1.54, 8.18, 26.44]], "largest_force_eV_per_A": 0.012}, "run_times": ["structure search with the learned potential PET-MAD and D3 (168 atoms): 570 s on 16 vCPUs (AMD EPYC).", "r²SCAN+rVV10 potentials and edges of a bulk crystal in our DFT code (12 atoms): 6 s on 16 vCPUs (AMD EPYC).", "HSE06 band edges of a bulk crystal in our DFT code (12 atoms): 10 s on 16 vCPUs (AMD EPYC).", "r²SCAN+rVV10 relaxation of a slab in our DFT code, 5 runs (72 to 168 atoms): 69 to 1,031 s each on 16 vCPUs (AMD EPYC, Intel Xeon).", "r²SCAN+rVV10 single point of a slab in our DFT code, 2 runs (168 atoms): 234 to 423 s each on 60 vCPUs (AMD EPYC, Intel Xeon).", "r²SCAN+rVV10 single point of a slab in our DFT code, 3 runs (72 to 96 atoms): 97 to 210 s each on 16 vCPUs (Intel Xeon)."]}